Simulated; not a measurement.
{"formula": "La4GdSe5", "space_group": "R-3m", "property": "orbital make-up of the electronic states", "method": {"name": "r²SCAN+rVV10, with Löwdin's projections of the states", "program": "our DFT code", "known_error": "In our tests on 61 crystals, our DFT code and VASP agreed within 0.05 eV on a centre and 1 point on a share nine times in ten, but another choice of orbitals often changes a share by 10 to 60% of itself, and typically moves a centre by 0.1 eV, or by 0.3 for an early metal's d and 0.7 for a metal's p."}, "notes": ["Our DFT code projects the states on free atoms' orbitals, made orthogonal by Löwdin's method, and our own script averages over energy, so counts and shares are approximate.", "A shell's centre is the mean energy of the middle 80% of its filled states, over all its element's atoms, and its marks are the means around their 10% and 90% points. Its count includes its share of the bonds, so a formally empty shell has one too.", "r²SCAN puts Gd's filled 4f states about 3 eV too high, and its empty ones too low.", "Energies are from the Fermi level, and states are counted down to −12 eV, or −17 for La 5d, Gd 5d and Se 4p. A shell may have gaps between its marks, so its centre is a mean and needn't be a level. Weight in a distant band can pull a mark far out, and the centre too.", "Densities of states are of both spins, and are converged to about 5%, except beside narrow peaks and in dips. Those at the Fermi level are averaged over about 0.1 eV, so beside a steep edge they take in its tail.", "The rest of the states lies in shells that aren't named, such as most elements' outer s, or in no orbital, as between the atoms. Most metals' empty p shells aren't projected on, so their neighbours' counts and shares take in part of that weight.", "The d shells of La and Gd are wide enough to take in part of the neighbours' states, so their weight in the filled states and at the Fermi level can be too high.", "The f shell of La is empty in the free atom, so its count is mixed in from other states, and its weight in the filled states and at the Fermi level depends much on the projection.", "These states are calculated without spin–orbit coupling, which would split Gd 4f and Se 4p."], "caution": "The crystal's structure or ground state is in some doubt; see the notes after the results.", "values": {"filled_shells": {"La 5d": {"electrons_per_atom": 2.1, "centre_eV": null, "lower_mark_eV": null, "upper_mark_eV": -0.3}, "La 4f": {"electrons_per_atom": 0.2, "centre_eV": -2.24, "lower_mark_eV": -4.7, "upper_mark_eV": -0.1}, "Gd 5d": {"electrons_per_atom": 2.1, "centre_eV": null, "lower_mark_eV": null, "upper_mark_eV": -0.3}, "Gd 4f": {"electrons_per_atom": 7.1, "centre_eV": -6.21, "lower_mark_eV": -6.3, "upper_mark_eV": -6.1}, "Se 4p": {"electrons_per_atom": 4.4, "centre_eV": -4.55, "lower_mark_eV": -5.5, "upper_mark_eV": -3.8}}, "states_at_the_fermi_level_per_eV_per_atom": 0.58, "mean_states_per_eV_per_atom_in_ranges_from_the_fermi_level": {"−1.5 to 0 eV": 0.32, "−0.3 to 0 eV": 0.52, "0 to 0.3 eV": 0.63, "0 to 1.5 eV": 1.53}, "shares_at_the_fermi_level_percent": {"La 5d": 58, "La 4f": 14, "Gd 5d": 13, "Se 4p": 6, "Gd 4f": 4, "the rest": 6}, "states_at_the_fermi_level_per_eV_per_atom_of_its_element": {"La 5d": 0.84, "La 4f": 0.21, "Gd 5d": 0.73, "Gd 4f": 0.21, "Se 4p": 0.064}}, "structure": {"cell": {"a": 4.251, "c": 52.392}, "sites": [["La", "6c", 0, 0, 0.2007], ["La", "6c", 0, 0, 0.3982], ["Gd", "3a", 0, 0, 0], ["Se", "3b", 0, 0, 0.5], ["Se", "6c", 0, 0, 0.0987], ["Se", "6c", 0, 0, 0.303]], "relaxed_in": "r²SCAN+rVV10", "starting_structure": "a guess, made by putting other elements into another crystal's structure, and relaxing or resizing it with learned potentials"}, "ground_state": {"method": "r²SCAN+rVV10", "program": "our DFT code", "energy_above_hull_meV_per_atom": 6, "magnetic_order": "antiferromagnetic"}, "notes_on_the_results": {"notes": ["Part of La 5d lies far down, among the s bands, which pull its lower mark down to −9.3 eV, and can pull its centre too, which comes out at −3.30 eV, so neither is given as a value.", "Part of Gd 5d lies far down, among the s bands, which pull its lower mark down to −10.4 eV, and can pull its centre too, which comes out at −3.66 eV, so neither is given as a value.", "Within 1.5 eV of the Fermi level the density of states, per eV and atom and averaged over about 0.1 eV, is highest (4.45) at the upper end of that range. Within 1.5 eV of the Fermi level it is lowest (0.11) at the lower end of that range.", "The remaining notes are on the crystal's structure and ground state.", "r²SCAN+rVV10 can choose the wrong magnetic order in a metal."]}, "run_times": {"this_property": ["Our DFT code, r²SCAN+rVV10 single point with density of states (20 atoms, 135 k-points, 576-point k-mesh for the density of states, spin-polarised): 6.2 min on 16 vCPUs (Intel Xeon)."]}}